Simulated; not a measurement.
{"formula": "Y4Pd15Sb", "space_group": "P4/mmm", "property": "orbital make-up of the electronic states", "method": {"name": "r²SCAN, with Löwdin's projections of the states", "program": "our DFT code", "known_error": "In our tests on 61 crystals, our DFT code and VASP agreed within 0.05 eV on a centre and 1 point on a share nine times in ten, but another choice of orbitals often changes a share by 10 to 60% of itself, and typically moves a centre by 0.1 eV, or by 0.3 for an early metal's d and 0.7 for a metal's p."}, "notes": ["Our DFT code projects the states on free atoms' orbitals, made orthogonal by Löwdin's method, and our own script averages over energy, so counts and shares are approximate.", "A shell's centre is the mean energy of the middle 80% of its filled states, over all its element's atoms, and its marks are the means around their 10% and 90% points. Its count includes its share of the bonds, so a formally empty shell has one too.", "Energies are from the Fermi level, and states are counted down to −12 eV, or −17 for Y 4d, Sb 5s and Sb 5p. A shell may have gaps between its marks, so its centre is a mean and needn't be a level. Weight in a distant band can pull a mark far out, and the centre too.", "Densities of states are of both spins, and are converged to about 5%, except beside narrow peaks and in dips. Those at the Fermi level are averaged over about 0.1 eV, so beside a steep edge they take in its tail.", "The rest of the states lies in shells that aren't named, such as most elements' outer s, or in no orbital, as between the atoms. Most metals' empty p shells aren't projected on, so their neighbours' counts and shares take in part of that weight.", "The d shell of Y is wide enough to take in part of the neighbours' states, so its weight in the filled states and at the Fermi level can be too high.", "These states are calculated without spin–orbit coupling, which would split Sb 5p."], "structure": {"cell": {"a": 4.086, "c": 20.327}, "sites": [["Y", "2g", 0, 0, 0.1986], ["Y", "2g", 0, 0, 0.3993], ["Pd", "1c", 0.5, 0.5, 0], ["Pd", "2e", 0, 0.5, 0.5], ["Pd", "2h", 0.5, 0.5, 0.1948], ["Pd", "2h", 0.5, 0.5, 0.3986], ["Pd", "4i", 0, 0.5, 0.0945], ["Pd", "4i", 0, 0.5, 0.2976], ["Sb", "1a", 0, 0, 0]], "relaxed_in": "r²SCAN", "starting_structure": "a guess, made by putting other elements into another crystal's structure, and relaxing or resizing it with learned potentials"}, "values": {"filled_shells": {"Y 4d": {"electrons_per_atom": 2.0, "centre_eV": -2.79, "lower_mark_eV": -4.4, "upper_mark_eV": -0.6}, "Pd 4d": {"electrons_per_atom": 9.4, "centre_eV": -2.67, "lower_mark_eV": -4.2, "upper_mark_eV": -1.0}, "Sb 5s": {"electrons_per_atom": 1.6, "centre_eV": -9.9, "lower_mark_eV": -11.5, "upper_mark_eV": -1.6}, "Sb 5p": {"electrons_per_atom": 3.0, "centre_eV": -4.92, "lower_mark_eV": -6.3, "upper_mark_eV": -1.2}}, "states_at_the_fermi_level_per_eV_per_atom": 0.24, "mean_states_per_eV_per_atom_in_ranges_from_the_fermi_level": {"−1.5 to 0 eV": 0.95, "−0.3 to 0 eV": 0.46, "0 to 0.3 eV": 0.23, "0 to 1.5 eV": 0.23}, "shares_at_the_fermi_level_percent": {"Pd 4d": 34, "Y 4d": 21, "Sb 5p": 8, "Sb 5s": 1, "the rest": 36}, "states_at_the_fermi_level_per_eV_per_atom_of_its_element": {"Y 4d": 0.26, "Pd 4d": 0.11, "Sb 5s": 0.025, "Sb 5p": 0.38}}, "ground_state": {"method": "r²SCAN", "program": "our DFT code", "energy_above_hull_meV_per_atom": 7, "magnetic_order": "none"}, "notes_on_the_results": {"notes": ["Within 1.5 eV of the Fermi level the density of states, per eV and atom and averaged over about 0.1 eV, is highest (1.78) at the lower end of that range. Within 1.5 eV of the Fermi level it is lowest (0.14) at the upper end of that range."]}, "run_times": {"this_property": ["Our DFT code, r²SCAN single point with density of states (20 atoms, 243 k-points, 1,024-point k-mesh for the density of states): 86 s on 16 vCPUs (Intel Xeon)."]}}